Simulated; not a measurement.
{"series": "Paramagnetic pairs with Si on a site of Hf in hafnon, HfSiO₄, at the charge -2", "what_changes": "its partner (a small v is a vacancy)", "about": "These values are gathered from the members' own records, and the series may have further members that aren't given here. A pair of members is compared in the methods that have both. The methods disagree on it if two put it in opposite orders, each by more than any stated margin, and it's otherwise too close to tell if one is within that margin. Signs are counted likewise. A percentage is null where the mean size is within the margin. Agreement between methods doesn't show that they're right.", "quantities": [{"quantity": "the principal hyperfine coupling of ¹⁷⁷Hf, for the shell and along the axis where it's largest in HSE06, in MHz", "methods_and_checks": ["These are calculated by DFT in VASP, in HSE06, a dielectric-dependent PBE0, r²SCAN and PBEsol, all at HSE06's static structure, with no spin–orbit coupling. Even in the hybrids, a small isotropic part can be off by tens of per cent or more for that reason, as each record's tests on radicals show. Each cell has one k-point. For the same spin density a coupling goes as 1/S. Against measured couplings, HSE06's median error in size was 7% for nuclei other than transition-metal guests' own, which passed our check, and 39% for those, which missed it: d³ and d⁵ ions were too small, and the d⁷ and d⁸ ions of Co, Ni and Cu too large."], "members": [{"member": "Al_Si, S = 1/2", "HSE06": 5.44, "DD-PBE0": 5.37, "r²SCAN": 5.36, "PBEsol": 6.83}, {"member": "B_Si, S = 1/2", "HSE06": -2.32, "DD-PBE0": -2.33, "r²SCAN": -2.65, "PBEsol": -1.92}, {"member": "La_Hf, S = 1/2", "HSE06": -1.68, "DD-PBE0": -1.7, "r²SCAN": -2.09, "PBEsol": -1.49}, {"member": "N_O, S = 1/2", "HSE06": 8.35, "DD-PBE0": 8.22, "r²SCAN": 8.1, "PBEsol": 10.9}, {"member": "Y_Hf, S = 1/2", "HSE06": -1.75, "DD-PBE0": -1.77, "r²SCAN": -1.96, "PBEsol": -1.49}], "agreement": {"margin": 1.0, "all methods": {"on_each_member's_sign": {"agree": 5, "disagree": 0}, "on_each_pair's_order": {"agree": 7, "disagree": 0, "too_close_to_tell": 3}}, "DD-PBE0 against HSE06": {"on_each_member's_sign": {"agree": 5, "disagree": 0}, "on_each_pair's_order": {"agree": 7, "disagree": 0, "too_close_to_tell": 3}, "mean_difference": -0.05, "mean_absolute_difference_as_percent_of_the_mean_size": 1.3, "mean_absolute_difference_in_changes_between_members_as_percent_of_their_mean_size": 1.0}, "r²SCAN against HSE06": {"on_each_member's_sign": {"agree": 5, "disagree": 0}, "on_each_pair's_order": {"agree": 7, "disagree": 0, "too_close_to_tell": 3}, "mean_difference": -0.256, "mean_absolute_difference_as_percent_of_the_mean_size": 6.6, "mean_absolute_difference_in_changes_between_members_as_percent_of_their_mean_size": 2.7}, "PBEsol against HSE06": {"on_each_member's_sign": {"agree": 5, "disagree": 0}, "on_each_pair's_order": {"agree": 7, "disagree": 0, "too_close_to_tell": 3}, "mean_difference": 0.958, "mean_absolute_difference_as_percent_of_the_mean_size": 24.5, "mean_absolute_difference_in_changes_between_members_as_percent_of_their_mean_size": 20.5}}}, {"quantity": "the principal hyperfine coupling of ¹⁷O, for the shell and along the axis where it's largest in HSE06, in MHz", "methods_and_checks": ["These are calculated by DFT in VASP, in HSE06, a dielectric-dependent PBE0, r²SCAN and PBEsol, all at HSE06's static structure, with no spin–orbit coupling. Even in the hybrids, a small isotropic part can be off by tens of per cent or more for that reason, as each record's tests on radicals show. Each cell has one k-point. For the same spin density a coupling goes as 1/S. Against measured couplings, HSE06's median error in size was 7% for nuclei other than transition-metal guests' own, which passed our check, and 39% for those, which missed it: d³ and d⁵ ions were too small, and the d⁷ and d⁸ ions of Co, Ni and Cu too large."], "members": [{"member": "Al_Si, S = 1/2", "HSE06": -106.0, "DD-PBE0": -106.0, "r²SCAN": -111.0, "PBEsol": -102.0}, {"member": "B_Si, S = 1/2", "HSE06": -132.0, "DD-PBE0": -132.0, "r²SCAN": -137.0, "PBEsol": -127.0}, {"member": "La_Hf, S = 1/2", "HSE06": -92.9, "DD-PBE0": -93.4, "r²SCAN": -99.2, "PBEsol": -92.0}, {"member": "N_O, S = 1/2", "HSE06": -99.4, "DD-PBE0": -99.6, "r²SCAN": -99.9, "PBEsol": -97.4}, {"member": "Y_Hf, S = 1/2", "HSE06": -88.7, "DD-PBE0": -89.0, "r²SCAN": -94.1, "PBEsol": -86.6}], "agreement": {"margin": 1.0, "all methods": {"on_each_member's_sign": {"agree": 5, "disagree": 0}, "on_each_pair's_order": {"agree": 9, "disagree": 0, "too_close_to_tell": 1}}, "DD-PBE0 against HSE06": {"on_each_member's_sign": {"agree": 5, "disagree": 0}, "on_each_pair's_order": {"agree": 10, "disagree": 0}, "mean_difference": -0.2, "mean_absolute_difference_as_percent_of_the_mean_size": 0.2, "mean_absolute_difference_in_changes_between_members_as_percent_of_their_mean_size": 1.3}, "r²SCAN against HSE06": {"on_each_member's_sign": {"agree": 5, "disagree": 0}, "on_each_pair's_order": {"agree": 9, "disagree": 0, "too_close_to_tell": 1}, "mean_difference": -4.44, "mean_absolute_difference_as_percent_of_the_mean_size": 4.3, "mean_absolute_difference_in_changes_between_members_as_percent_of_their_mean_size": 12.0}, "PBEsol against HSE06": {"on_each_member's_sign": {"agree": 5, "disagree": 0}, "on_each_pair's_order": {"agree": 10, "disagree": 0}, "mean_difference": 2.8, "mean_absolute_difference_as_percent_of_the_mean_size": 2.7, "mean_absolute_difference_in_changes_between_members_as_percent_of_their_mean_size": 10.2}}}, {"quantity": "the principal hyperfine coupling of ²⁹Si, for the shell and along the axis where it's largest in HSE06, in MHz", "methods_and_checks": ["These are calculated by DFT in VASP, in HSE06, a dielectric-dependent PBE0, r²SCAN and PBEsol, all at HSE06's static structure, with no spin–orbit coupling. Even in the hybrids, a small isotropic part can be off by tens of per cent or more for that reason, as each record's tests on radicals show. Each cell has one k-point. For the same spin density a coupling goes as 1/S. Against measured couplings, HSE06's median error in size was 7% for nuclei other than transition-metal guests' own, which passed our check, and 39% for those, which missed it: d³ and d⁵ ions were too small, and the d⁷ and d⁸ ions of Co, Ni and Cu too large."], "members": [{"member": "Al_Si, S = 1/2", "HSE06": -2511.0, "DD-PBE0": -2526.0, "r²SCAN": -2492.0, "PBEsol": -2373.0}, {"member": "B_Si, S = 1/2", "HSE06": -2623.0, "DD-PBE0": -2640.0, "r²SCAN": -2593.0, "PBEsol": -2467.0}, {"member": "La_Hf, S = 1/2", "HSE06": -2580.0, "DD-PBE0": -2594.0, "r²SCAN": -2554.0, "PBEsol": -2440.0}, {"member": "N_O, S = 1/2", "HSE06": -2210.0, "DD-PBE0": -2224.0, "r²SCAN": -2207.0, "PBEsol": -2085.0}, {"member": "Y_Hf, S = 1/2", "HSE06": -2565.0, "DD-PBE0": -2580.0, "r²SCAN": -2545.0, "PBEsol": -2430.0}], "agreement": {"margin": 1.0, "all methods": {"on_each_member's_sign": {"agree": 5, "disagree": 0}, "on_each_pair's_order": {"agree": 10, "disagree": 0}}, "DD-PBE0 against HSE06": {"on_each_member's_sign": {"agree": 5, "disagree": 0}, "on_each_pair's_order": {"agree": 10, "disagree": 0}, "mean_difference": -15.0, "mean_absolute_difference_as_percent_of_the_mean_size": 0.6, "mean_absolute_difference_in_changes_between_members_as_percent_of_their_mean_size": 0.8}, "r²SCAN against HSE06": {"on_each_member's_sign": {"agree": 5, "disagree": 0}, "on_each_pair's_order": {"agree": 10, "disagree": 0}, "mean_difference": 19.6, "mean_absolute_difference_as_percent_of_the_mean_size": 0.8, "mean_absolute_difference_in_changes_between_members_as_percent_of_their_mean_size": 6.8}, "PBEsol against HSE06": {"on_each_member's_sign": {"agree": 5, "disagree": 0}, "on_each_pair's_order": {"agree": 10, "disagree": 0}, "mean_difference": 139.0, "mean_absolute_difference_as_percent_of_the_mean_size": 5.6, "mean_absolute_difference_in_changes_between_members_as_percent_of_their_mean_size": 7.5}}}]}